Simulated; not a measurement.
{"formula": "Au2B2Se3S", "space_group": "C2", "property": "orbital make-up of the electronic states", "method": {"name": "r²SCAN, with Löwdin's projections of the states", "program": "our DFT code", "known_error": "In our tests on 61 crystals, our DFT code and VASP agreed within 0.05 eV on a centre and 1 point on a share nine times in ten, but another choice of orbitals often changes a share by 10 to 60% of itself, and typically moves a centre by 0.1 eV, or by 0.3 for an early metal's d and 0.7 for a metal's p."}, "notes": ["Our DFT code projects the states on free atoms' orbitals, made orthogonal by Löwdin's method, and our own script averages over energy, so counts and shares are approximate.", "A shell's centre is the mean energy of the middle 80% of its filled states, over all its element's atoms, and its marks are the means around their 10% and 90% points. Its count includes its share of the bonds, so a formally empty shell has one too.", "Energies are from the valence-band top, and states are counted down to −12 eV, or −17 for B 2p, Se 4p and S 3p. A shell may have gaps between its marks, so its centre is a mean and needn't be a level. Weight in a distant band can pull a mark far out, and the centre too.", "The shares of the highest filled and the lowest empty state are means over any states that are degenerate with them. Those within 0.3 eV can differ, since a flatter band nearby can outweigh that state.", "These states are calculated without spin–orbit coupling, which would split Au 5d and Se 4p.", "The remaining notes are on the crystal's structure and ground state.", "The gap in r²SCAN is typically 20 to 30% too narrow, by our tests."], "caution": "Some of these results are doubtful; see the notes after them.", "values": {"filled_shells": {"Au 5d": {"electrons_per_atom": 9.7, "centre_eV": -3.5, "lower_mark_eV": -5.3, "upper_mark_eV": -1.4}, "B 2p": {"electrons_per_atom": 2.3, "centre_eV": null, "lower_mark_eV": null, "upper_mark_eV": -2.4}, "Se 4p": {"electrons_per_atom": 4.3, "centre_eV": -4.04, "lower_mark_eV": -7.5, "upper_mark_eV": -0.7}, "S 3p": {"electrons_per_atom": 4.4, "centre_eV": -4.92, "lower_mark_eV": -8.6, "upper_mark_eV": -1.0}}, "shares_within_0.3_eV_of_the_valence_band_top_percent": {"Se 4p": 50, "Au 5d": 30, "S 3p": 13, "B 2p": 2, "the rest": 5}, "shares_within_0.3_eV_of_the_conduction_band_bottom_percent": {"B 2p": 12, "Se 4p": 9, "Au 5d": 5, "S 3p": 2, "the rest": 71}, "shares_of_the_highest_filled_state_percent": {"Se 4p": 58, "Au 5d": 28, "S 3p": 10, "B 2p": 1, "the rest": 4}, "shares_of_the_lowest_empty_state_percent": {"B 2p": 8, "Se 4p": 6, "Au 5d": 6, "S 3p": 1, "the rest": 80}}, "structure": {"cell": {"a": 10.797, "b": 5.687, "c": 5.507, "beta": 120.98}, "sites": [["Au", "4c", 0.1133, 0, 0.7947], ["B", "4c", 0.1219, 0.5025, 0.3771], ["Se", "2a", 0, 0.69, 0], ["Se", "4c", 0.2313, 0.2325, 0.3024], ["S", "2b", 0, 0.3539, 0.5]], "relaxed_in": "r²SCAN", "starting_structure": "a guess, made by putting other elements into a structure that a learned potential had relaxed, and scaling its cell"}, "ground_state": {"method": "r²SCAN", "program": "our DFT code", "energy_above_hull_meV_per_atom": 235, "magnetic_order": "none"}, "notes_on_the_results": {"notes": ["Part of B 2p lies far down, among the s bands, which pull its lower mark down to −14.4 eV, and can pull its centre too, which comes out at −6.90 eV, so neither is given as a value.", "The rest of the states lies in shells that aren't named, such as most elements' outer s, or in no orbital, as between the atoms. At the conduction-band bottom it is so large that the named shells are a poor description. Most metals' empty p shells aren't projected on, so their neighbours' counts and shares take in part of that weight.", "The remaining notes are on the crystal's structure and ground state.", "The crystal's relaxation moved far from the starting structure."]}, "run_times": {"this_property": ["Our DFT code, r²SCAN single point with density of states (8 atoms, 6×6×6 k-mesh, 12×12×12 k-mesh for the density of states): 34 s on 16 vCPUs (AMD EPYC)."]}}